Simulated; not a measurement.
{"property": "nucleation of a metal on a surface: a small cluster, flat against heaped", "metal": "Al", "atoms": 5, "substrate": "bare β-Mo₂N(001)", "series": ["Al clusters on bare β-Mo₂N(001), by the number of atoms", "Clusters of 5 atoms on bare β-Mo₂N(001), by the metal", "Clusters of 5 Al atoms, by the substrate"], "slab": "The slab was cut from the bulk crystal, with 4 atomic layers. The lowest 2 are held at the bulk's places. Its cell has 96 atoms. In r²SCAN+rVV10 this slab is slightly lower with weak magnetic moments, which may be an artefact of the functional.", "method": "Plane-wave PAW DFT, with a dipole correction, a 3×3 k-mesh and 0.15 eV of Gaussian smearing, from which the energies are extrapolated to none. PBEsol (cutoff 510 eV) chose the structures. r²SCAN+rVV10 (510 eV) and RPBE (510 eV) relaxed those again wherever they give a value, with no wider search. All are on r²SCAN+rVV10's lattice. In the DFT code each final energy had a search for lower electronic states with collinear spins, which doesn't try every magnetic order. There is no spin–orbit, zero-point or thermal term, and no vibrations were calculated. The free atom is in each method's lowest state, which needn't be the real atom's.", "search": "The learned potentials PET-MAD-S v1.6.0 and PET-OMat-S v1.0.0 (with D3) and a third one relaxed 470 random, grown and altered starts, and any that split or came within 4.3 Å of its periodic image was dropped. PBEsol at 450 eV on a 2×2 k-mesh shifted off Γ began to relax 19 of their low structures, and went on with 5, of which 3 had the full settings. A potential also chose some of the relaxations' steps, but every structure here ends on DFT's own forces (at most 0.06 eV/Å, or 0.08 in the other relaxed methods).", "definitions": "A cluster is heaped if an atom sits on top of others, or stands over 1.2 Å above one and clearly further from the slab, so an upright one counts. Any other is called flat, and can be tilted, puckered or even three-dimensional. Either may be a saddle. One under which a bond of the slab has parted counts apart, as reacted. Reactions, alloying and defects weren't searched for. But for their difference, the energies are of the lower of flat and heaped, and a positive binding is a gain.", "known_errors": "This method missed our own marks against measurements. In r²SCAN+rVV10, dimers' binding on metals had a median error of 47% (0.09 eV; always guessing the measured median gives 34%), too strong in 6 of 14, with the right sign in 10 of 11 changes over 0.1 eV. Lone atoms' binding, nearly all on metals, had a median error of 26% (0.53 eV; always guessing the measured median gives 15%), too strong in 21 of 26, with the right sign in 48 of 62 changes over 0.1 eV. Whether the flat cluster of six is the lower gave the observed wetting in 50 of 59 pairs, and wrongly said 'wets' in 9 and 'does not wet' in 0, while guessing that metals alone are wetted gets 50. No nitride, silica or passivated face was among these. A search of twice the effort from another seed, on 25 random pairs of this sort, ended over 0.1 eV lower for 8 of 129 structures and as much higher for 1 (by at most 1.2 eV, or 11% of that one's binding against free atoms). It found 6 forms that the first hadn't, and missed 3. With a denser mesh (and a metal one layer thicker) or a wider sheet, the binding per atom of 12 clusters of four against free atoms moved by at most 0.09 eV (2%). Heaped less flat moved by at most 0.11 eV (10% of its mean size), but for one case whose new search missed the lowest heap, by 2.0 eV.", "doubts": ["Some of these results are doubtful; see the notes after them."], "energies_eV": {"heaped less flat, for the whole cluster (positive if flat is lower)": {"PBEsol": 1.1, "r²SCAN+rVV10": 1.0, "RPBE": 0.53}, "binding per atom, against lone adatoms": {"PBEsol": 0.2, "r²SCAN+rVV10": 0.24, "RPBE": 0.22}, "binding of the last atom, against a lone adatom": {"PBEsol": 0.3, "r²SCAN+rVV10": 0.31, "RPBE": 0.28}, "energy per atom over the bulk metal": {"PBEsol": -0.55, "r²SCAN+rVV10": -0.57, "RPBE": -0.29}, "binding per atom, against free atoms": {"PBEsol": 4.36, "r²SCAN+rVV10": 4.31, "RPBE": 3.44}, "binding against two clusters, of 3 and 2 atoms": {"PBEsol": 0.56, "r²SCAN+rVV10": 0.42, "RPBE": 0.46}}, "agreement_on_the_sign": {"heaped less flat, for the whole cluster (positive if flat is lower)": "all 3 methods agree", "binding per atom, against lone adatoms": "all 3 methods agree"}, "structures_in_PBEsol": {"surface_cell_ang": [[12.01, 0.0], [0.0, 12.01]], "flat": {"shape": "planar", "raised_atoms": 0, "distances_between_neighbours_ang": [2.93, 2.93, 2.93, 2.93], "each_atom's_nearest_in_the_slab_ang": ["Mo 2.61, Mo 2.63, Mo 2.64, Mo 2.71", "Mo 2.61, Mo 2.63, Mo 2.64, Mo 2.71", "N 1.93", "Mo 2.61, Mo 2.63, Mo 2.64, Mo 2.71", "Mo 2.62, Mo 2.63, Mo 2.64, Mo 2.72"], "heights_over_the_clean_slab's_highest_atom_but_H_ang": [1.31, 1.31, 1.49, 1.31, 1.31], "largest_move_of_a_slab_atom_but_H_ang": 0.43, "bader_charge_e": 3.14, "atoms'_Hirshfeld_moments_muB": [0.0, 0.0, 0.0, 0.0, 0.0], "moment_of_the_cell_muB": 0.0, "work_function_eV": 4.04, "binding_within_the_cluster_lifted_off_and_frozen_eV": 7.1, "binding_of_that_frozen_cluster_to_the_slab_eV": 14.69, "distance_to_its_periodic_image_ang": 6.2, "atoms_from_its_middle_ang": ["Al -0.05 2.92 -0.04", "Al 2.92 -0.05 -0.04", "Al 0.00 0.00 0.15", "Al -2.92 0.05 -0.04", "Al 0.05 -2.92 -0.04"], "nearest_slab_atoms_ang": ["N 0.00 0.00 -1.78", "Mo 1.65 1.65 -1.57", "Mo -1.65 -1.65 -1.57", "Mo -1.50 1.50 -1.71", "Mo 1.50 -1.50 -1.71", "Mo 4.46 -1.49 -1.62", "Mo -1.49 4.46 -1.62", "Mo -4.46 1.49 -1.62", "Mo 1.49 -4.46 -1.62", "Mo 4.50 1.46 -1.66", "Mo -4.50 -1.46 -1.65", "Mo 1.46 4.50 -1.65", "Mo -1.46 -4.50 -1.65", "N 3.10 -3.10 -1.45", "N -3.10 3.10 -1.45", "Mo 3.06 0.05 -3.43", "Mo 0.05 3.06 -3.43", "N 6.01 0.00 -1.45", "N 0.00 6.01 -1.45", "Mo -3.06 -0.05 -3.43", "Mo -0.05 -3.06 -3.43"]}, "heaped": {"shape": "three-dimensional", "raised_atoms": 1, "distances_between_neighbours_ang": [2.62, 2.62, 2.67, 2.67, 3.0, 3.0, 3.0, 3.0], "each_atom's_nearest_in_the_slab_ang": ["N 1.96", "Mo 2.71, Mo 2.71, Mo 2.71, Mo 2.78", "Mo 2.71, Mo 2.71, Mo 2.71, Mo 2.78", "Mo 3.49", "N 1.96"], "heights_over_the_clean_slab's_highest_atom_but_H_ang": [1.61, 1.42, 1.42, 3.1, 1.61], "largest_move_of_a_slab_atom_but_H_ang": 0.35, "bader_charge_e": 2.17, "atoms'_Hirshfeld_moments_muB": [0.0, 0.0, 0.0, 0.0, 0.0], "moment_of_the_cell_muB": 0.0, "work_function_eV": 4.24, "binding_within_the_cluster_lifted_off_and_frozen_eV": 9.3, "binding_of_that_frozen_cluster_to_the_slab_eV": 11.39, "distance_to_its_periodic_image_ang": 9.0, "atoms_from_its_middle_ang": ["Al 1.57 -1.57 -0.22", "Al -1.42 -1.42 -0.41", "Al 1.42 1.42 -0.41", "Al 0.00 0.00 1.27", "Al -1.57 1.57 -0.22"], "nearest_slab_atoms_ang": ["N 1.53 -1.53 -2.18", "N -1.53 1.52 -2.18", "Mo 3.09 0.10 -2.08", "Mo 0.10 3.09 -2.08", "Mo -0.10 -3.09 -2.08", "Mo -3.09 -0.10 -2.08", "Mo 0.00 0.00 -2.22", "Mo -2.97 -2.97 -2.12", "Mo 2.97 2.97 -2.12", "Mo -3.00 3.00 -2.17", "Mo 3.00 -3.00 -2.17"]}}, "lone_adatom": {"binding_against_the_free_atom_eV": {"PBEsol": 4.16, "r²SCAN+rVV10": 4.07, "RPBE": 3.22}, "in_PBEsol": {"each_atom's_nearest_in_the_slab_ang": ["Mo 2.63, Mo 2.63, Mo 2.64, Mo 2.64"], "heights_over_the_clean_slab's_highest_atom_but_H_ang": [1.29], "largest_move_of_a_slab_atom_but_H_ang": 0.09, "bader_charge_e": 0.63, "atoms'_Hirshfeld_moments_muB": [0.0], "moment_of_the_cell_muB": 0.0, "work_function_eV": 4.05}}, "free_atom's_unpaired_electrons": {"PBEsol": 1.0, "r²SCAN+rVV10": 1.0, "RPBE": 1.0}, "bulk_metal_cohesive_energy_eV": {"PBEsol": 3.81, "r²SCAN+rVV10": 3.74, "RPBE": 3.16}, "clean_slab_in_PBEsol": {"work_function_eV": 3.91}, "other_runs": "Those of the lone adatom, the clean slab and the other references are in this pair's record of two atoms, and each smaller cluster's in its own.", "notes_on_the_results": {"doubts": ["The clean slab is magnetic in r²SCAN+rVV10, which may be an artefact, and the energies there include whatever of that magnetism the metal quenches."]}, "run_times": ["relaxations with a learned potential, and not DFT, 5 runs (101 atoms): 1 to 13 s each on one shared H100.", "search for a cluster's structures on the learned potential PET-MAD-S v1.6.0 (101 atoms): 666 s on 8 vCPUs (AMD EPYC).", "search for a cluster's structures on the learned potential PET-OMat-S v1.0.0 (101 atoms): 360 s on 8 vCPUs (Intel Xeon).", "PBEsol points of a first look at a cluster, in the DFT code, 8 runs (101 atoms): 80 to 399 s each on 8 vCPUs (AMD EPYC, Intel Xeon).", "PBEsol points of a first look at a cluster (first steps chosen on PET-MAD-S v1.6.0, corrected to them), in the DFT code, 5 runs (101 atoms): 80 to 154 s each on 8 vCPUs (AMD EPYC, AMD EPYC 9755).", "PBEsol points of a first look at a cluster (first steps chosen on PET-OMat-S v1.0.0, corrected to them), in the DFT code, 6 runs (101 atoms): 109 to 319 s each on 8 vCPUs (AMD EPYC, AMD EPYC 9755, Intel Xeon).", "PBEsol points that relax a cluster (first steps chosen on PET-OMat-S v1.0.0, corrected to them), in the DFT code, 2 runs (101 atoms): 121 to 214 s each on 8 vCPUs (AMD EPYC, Intel Xeon).", "PBEsol points that relax a cluster (first steps chosen on PET-MAD-S v1.6.0, corrected to them), in the DFT code, 3 runs (101 atoms): 110 to 270 s each on 8 vCPUs (AMD EPYC, AMD EPYC 9755).", "PBEsol points that relax a cluster, with the search for lower states (first steps chosen on PET-OMat-S v1.0.0, corrected to them), in the DFT code, 2 runs (101 atoms): 261 to 531 s each on 32 vCPUs (AMD EPYC, Intel Xeon).", "PBEsol points that relax a cluster, with the search for lower states (first steps chosen on PET-MAD-S v1.6.0, corrected to them), in the DFT code (101 atoms): 305 s on 32 vCPUs (AMD EPYC).", "r²SCAN+rVV10 points that relax a cluster, with the search for lower states (first steps chosen on PET-OMat-S v1.0.0, corrected to them), in the DFT code (101 atoms): 2,079 s on 32 vCPUs (Intel Xeon).", "RPBE points that relax a cluster, with the search for lower states (first steps chosen on PET-OMat-S v1.0.0, corrected to them), in the DFT code (101 atoms): 641 s on 32 vCPUs (AMD EPYC).", "PBEsol single points of a cluster lifted off its slab, with the search for lower states, in the DFT code, 2 runs (5 atoms): 70 to 73 s each on 8 vCPUs (AMD EPYC 9755).", "r²SCAN+rVV10 points that relax a cluster, with the search for lower states (first steps chosen on PET-MAD-S v1.6.0, corrected to them), in the DFT code (101 atoms): 2,246 s on 32 vCPUs (Intel Xeon).", "RPBE points that relax a cluster, with the search for lower states (first steps chosen on PET-MAD-S v1.6.0, corrected to them), in the DFT code (101 atoms): 323 s on 32 vCPUs (AMD EPYC)."]}